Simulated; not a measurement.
{"series": "Ordered monolayers: R = biphenyl-4-yl; bare Al(111); 3.63 molecules per nm²", "what_changes": "the head", "about": "These values are gathered from the members' own records, and the series may have further members that aren't given here. A pair of members is compared in the methods that have both. The methods disagree on it if two put it in opposite orders, each by more than any stated margin, and it's otherwise too close to tell if one is within that margin. Signs are counted likewise. A percentage is null where the mean size is within the margin. Agreement between methods doesn't show that they're right.", "quantities": [{"quantity": "the energy of the equation, per molecule, in eV", "methods_and_checks": ["Plane-wave PAW DFT in VASP 6.6.1, at 0 K with no vibrations. rev-vdW-DF2 relaxed the structures, and r²SCAN+rVV10, optB88-vdW and BEEF-vdW are single points on those. This slab is thin: in single points with six more planes, three layers bound 0.05 to 0.14 eV (3 to 4%) more weakly, and their changes of work function were up to 0.1 eV (8%) more negative. These calculations missed our marks against measured monolayers, as their changes of work function are off by 69 to 87%, mostly too negative, and their energies are unchecked. A second, harder search of 55 random layers found a packing over 0.1 eV lower for 3 of them, by up to 0.3 eV (16%). It moved their changes of work function, which depend strongly on the packing, by about 0.14 eV (12%) on average, and by up to 1.6 eV."], "members": [{"member": "R–COOH → RCOO* + ½ H₂", "rev-vdW-DF2": -2.4, "r²SCAN+rVV10": -2.45, "optB88-vdW": -2.8, "BEEF-vdW": -2.08}, {"member": "R–PO(OH)₂ → RPO₃H* + ½ H₂", "rev-vdW-DF2": -3.15, "r²SCAN+rVV10": -3.16, "optB88-vdW": -3.57, "BEEF-vdW": -2.81}, {"member": "R–SH → RS* + ½ H₂", "rev-vdW-DF2": -1.85, "r²SCAN+rVV10": -1.87, "optB88-vdW": -2.12, "BEEF-vdW": -1.4}], "agreement": {"margin": 0.1, "all methods": {"on_each_member's_sign": {"agree": 3, "disagree": 0}, "on_each_pair's_order": {"agree": 3, "disagree": 0}}, "r²SCAN+rVV10 against rev-vdW-DF2": {"on_each_member's_sign": {"agree": 3, "disagree": 0}, "on_each_pair's_order": {"agree": 3, "disagree": 0}, "mean_difference": -0.0267, "mean_absolute_difference_as_percent_of_the_mean_size": 1.1, "mean_absolute_difference_in_changes_between_members_as_percent_of_their_mean_size": 3.1}, "optB88-vdW against rev-vdW-DF2": {"on_each_member's_sign": {"agree": 3, "disagree": 0}, "on_each_pair's_order": {"agree": 3, "disagree": 0}, "mean_difference": -0.363, "mean_absolute_difference_as_percent_of_the_mean_size": 14.7, "mean_absolute_difference_in_changes_between_members_as_percent_of_their_mean_size": 11.5}, "BEEF-vdW against rev-vdW-DF2": {"on_each_member's_sign": {"agree": 3, "disagree": 0}, "on_each_pair's_order": {"agree": 3, "disagree": 0}, "mean_difference": 0.37, "mean_absolute_difference_as_percent_of_the_mean_size": 15.0, "mean_absolute_difference_in_changes_between_members_as_percent_of_their_mean_size": 10.0}}}, {"quantity": "the change of work function, in eV", "methods_and_checks": ["Plane-wave PAW DFT in VASP 6.6.1, at 0 K with no vibrations. rev-vdW-DF2 relaxed the structures, and r²SCAN+rVV10, optB88-vdW and BEEF-vdW are single points on those. This slab is thin: in single points with six more planes, three layers bound 0.05 to 0.14 eV (3 to 4%) more weakly, and their changes of work function were up to 0.1 eV (8%) more negative. These calculations missed our marks against measured monolayers, as their changes of work function are off by 69 to 87%, mostly too negative, and their energies are unchecked. A second, harder search of 55 random layers found a packing over 0.1 eV lower for 3 of them, by up to 0.3 eV (16%). It moved their changes of work function, which depend strongly on the packing, by about 0.14 eV (12%) on average, and by up to 1.6 eV."], "members": [{"member": "R–COOH → RCOO* + ½ H₂", "rev-vdW-DF2": -1.25, "r²SCAN+rVV10": -1.43, "optB88-vdW": -1.19, "BEEF-vdW": -1.22}, {"member": "R–PO(OH)₂ → RPO₃H* + ½ H₂", "rev-vdW-DF2": -1.68, "r²SCAN+rVV10": -1.85, "optB88-vdW": -1.63, "BEEF-vdW": -1.63}, {"member": "R–SH → RS* + ½ H₂", "rev-vdW-DF2": -0.59, "r²SCAN+rVV10": -0.66, "optB88-vdW": -0.53, "BEEF-vdW": -0.52}], "agreement": {"margin": 0.3, "all methods": {"on_each_member's_sign": {"agree": 3, "disagree": 0}, "on_each_pair's_order": {"agree": 3, "disagree": 0}}, "r²SCAN+rVV10 against rev-vdW-DF2": {"on_each_member's_sign": {"agree": 3, "disagree": 0}, "on_each_pair's_order": {"agree": 3, "disagree": 0}, "mean_difference": -0.14, "mean_absolute_difference_as_percent_of_the_mean_size": 11.9, "mean_absolute_difference_in_changes_between_members_as_percent_of_their_mean_size": 10.1}, "optB88-vdW against rev-vdW-DF2": {"on_each_member's_sign": {"agree": 3, "disagree": 0}, "on_each_pair's_order": {"agree": 3, "disagree": 0}, "mean_difference": 0.0567, "mean_absolute_difference_as_percent_of_the_mean_size": 4.8, "mean_absolute_difference_in_changes_between_members_as_percent_of_their_mean_size": 0.9}, "BEEF-vdW against rev-vdW-DF2": {"on_each_member's_sign": {"agree": 3, "disagree": 0}, "on_each_pair's_order": {"agree": 3, "disagree": 0}, "mean_difference": 0.05, "mean_absolute_difference_as_percent_of_the_mean_size": 4.3, "mean_absolute_difference_in_changes_between_members_as_percent_of_their_mean_size": 3.7}}}]}